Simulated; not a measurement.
{"formula": "EuThPd2", "space_group": "P2_1/m", "property": "Bader charges", "method": {"name": "r²SCAN, with Bader's analysis of the density", "program": "our DFT code", "known_error": "In our tests on over 100 crystals, our DFT code's and VASP's mean charges of an element differed by 0.01 e in the median, and by about 0.3 e at most, in perchlorates, where our DFT code's match a calculation with all the electrons."}, "notes": ["A Bader charge is not an oxidation state: in a salt it's usually smaller, and in an alloy it also counts how the atoms share the space.", "Our own script averages the atoms' charges, and gives any maximum of the density on a bond between two like atoms of a non-metal or metalloid to those atoms.", "Electrons between the atoms, as in an electride, count as an atom's unless the density has a maximum there.", "The values leave out spin–orbit coupling.", "The remaining notes are on the crystal's structure and ground state.", "r²SCAN puts Eu's filled 4f levels too high, which narrows the gap of a compound of divalent Eu or closes it, and its volume can be 5% too small.", "r²SCAN can choose the wrong magnetic order in a metal."], "caution": "The crystal's structure or ground state is in some doubt; see the notes after the results.", "values": {"mean_charges_e": {"Eu": 1.22, "Th": 1.6, "Pd": -1.41}, "mean_basin_volumes_Å3": {"Eu": 21.9, "Th": 23.9, "Pd": 27.2}}, "structure": {"cell": {"a": 5.844, "b": 4.607, "c": 7.903, "beta": 109.77}, "sites": [["Eu", "2e", 0.2331, 0.25, 0.4362], ["Th", "2e", 0.2213, 0.25, 0.9278], ["Pd", "2e", 0.6555, 0.25, 0.2617], ["Pd", "2e", 0.6875, 0.25, 0.821]], "relaxed_in": "r²SCAN", "starting_structure": "a guess, made by putting other elements into another crystal's structure, and relaxing or resizing it with learned potentials"}, "ground_state": {"method": "r²SCAN", "program": "our DFT code", "energy_above_hull_meV_per_atom": 0, "magnetic_order": "antiferromagnetic", "kind_of_order_is_decided_in_this_method": false}, "notes_on_the_results": {"notes": ["The remaining notes are on the crystal's structure and ground state.", "The magnetic order is undecided, since the lowest states are too close to rank with confidence.", "Spin–orbit coupling takes the ground state's density of states at the Fermi level from 0.77 to 0.95 per eV per atom. So large a change may come from a sharp peak, and is then unreliable."]}, "run_times": {"this_property": ["Our DFT code, r²SCAN single point with Bader charges (16 atoms, 252 k-points, spin-polarised): 3.4 min on 16 vCPUs (Intel Xeon)."]}}